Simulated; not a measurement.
{"film": "amorphous In–Ga–Zn oxide (In:Ga:Zn = 2:3:1)", "defect": "an added N₂ molecule", "series": "N₂ molecules in amorphous In–Ga–Zn oxide (In:Ga:Zn = 2:3:1), from site to site", "method": "Plane-wave PAW DFT in our DFT code, at the one k-point (¼, ¼, ¼) and at the film's own fixed lattice. r²SCAN found the structures, with the middle of a smooth cutoff at 330 eV in the searches and then at 540 eV. HSE06, DD-PBE0 and HISS are single points at those structures, at 510 eV. DD-PBE0 has 1/ε∞ = 0.282 of exact exchange, by the film's calculated ε∞, and HISS is a double range-separated hybrid. An even number of electrons was relaxed without spin, and then tested for a lower magnetic state in r²SCAN, but not in the hybrids. \"HSE06, relaxed\" is no single point, but has each structure converged again in HSE06. At each charge DFT relaxed starting structures about the site. Where a first round of those gave a form of the wanted sort, with an even number of electrons, a learned potential proposed more. The lowest form of that sort was taken, which needn't be the lowest in the cell. Where hops were searched, it then settled, step by step, into any lower minimum that it reaches with its charge kept, either over less than 0.2 eV or, if that minimum is no hop away, by a way no higher than its lowest hop. The film wasn't annealed about it. Only whole, neutral N₂ was searched. The first starts lay within about 3.5 Å of the chosen O, and were followed wherever they relaxed to. No dispersion correction was added, which would lower a molecule's energy in the film. Its turning and rattling are treated as harmonic vibrations, which is crude in a wide void. A hop moves the defect by over 1.5 Å, or changes which anions are bonded to each other. It keeps its charge all the way, and in r²SCAN has a barrier back of at least 0.15 eV. Ways on which the charge leaves for a band weren't aimed at, and don't count. A hop may only cross the void that it's in, and leaving that can take several times as much, so the lowest doesn't show how mobile it is. It starts beside its cell's widest void, so the barriers to leaving that are probably higher than those between narrower places. A hop's barrier is r²SCAN's highest saddle over the start, with no zero-point energy or correction for images. Where it has several, those within 0.1 eV of that one were tested too, and some lower ones, as where its prefactor is large. Its rate adds the waiting time over any of them that lengthens the wait by a quarter or more in some method. An untested one may still be the slowest. A rate is along that one way, and counts no time in any minimum but the start. A hop's end may fall further. A single hop may be undone, so these aren't the activation energies of diffusion. Climbing-image nudged elastic bands (NEBs) ran towards the likeliest neighbouring minima. A saddle was sought at each hump, and any that converged was relaxed down both sides, until saddles, or NEBs with no hump, joined the two ends, or a few rounds had run. The lowest hops found are given, with each sort of end in turn. Rates are from harmonic transition-state theory with quantum modes and no thermal expansion, times Skodje and Truhlar's tunnelling factor for a parabolic barrier. A prefactor is one saddle's rate divided by exp(−barrier/kT), so it includes the zero-point energy, which the barrier leaves out. Every method's rate has r²SCAN's prefactor, in which any other mode within 15 cm⁻¹ of zero counts as 15. The modes are the whole cell's, at the lower cutoff. Structures and charges are r²SCAN's. A way that was still unjoined after a few rounds of NEBs was dropped, unless those put it under every joined hop, in which case more were run. In, Ga and Zn count as bonded to O, F or N within 2.65, 2.35 and 2.5 Å, and to Cl within 0.35 more. Two anions are bonded within 2.1 Å, or 2.3 with Cl. A metal's count of O leaves out an added O₂. Its bond to O is broken or made if it passes that length by 0.15 Å on both sides.", "film's_making": "The film is modelled by 8 cubic, periodic and stoichiometric cells of 174 atoms, with no surface and no hydrogen of their own. A learned potential cooled each from a melt, at 10 K/ps from 1,900 to 700 K, at no pressure. r²SCAN relaxed the cells to zero pressure, though a cube keeps a shear stress of about 1 GPa, and aged them: it put a vacancy (neutral, and +2) or a proton at each O, or a hydride beside each metal atom, relaxed, undid that and relaxed again, and kept any form that was over 0.04 eV lower with no O–O or metal–metal bond. A wider search can still find lower ones. A sputtered or ALD film isn't made so, and its structure may differ.", "known_errors": "At 14 sites of seven such defects in two compositions, r²SCAN's search was repeated with about twice the starts and paths. Two, of F and Cl in an O's place, found lower starts and hadn't ended. Of the others' 14 lowest barriers, eight stayed within 0.05 eV, and six fell, by 3 to 23%, so a lower hop is often missed. Converged again in cells four times as large, in r²SCAN at the lower cutoff, 13 barriers moved by 0.06 eV (root mean square; 4% of their mean), and one of them by about 20%. Another, which moves 26 atoms, didn't converge there. At the same structures, 94 r²SCAN barriers, none of them O₂'s, differed in VASP by 0.05 eV (root mean square; 4% of their mean), and the oxide ion's by 9%. Against the RPA at the same structures, 131 barriers of F, Cl, N₂ and the oxide ion differed by 8% in r²SCAN, 4% in HSE06, 5% in DD-PBE0 and 14% in HISS (root mean squares, over their mean of 1.3 eV). These defects' prefactors weren't tested, and nor was the harmonic approximation.", "lab_check": "We know of no measured barrier or rate that is surely this defect's, so these values are unchecked.", "cell": {"atoms": "In24 Ga36 Zn12 O102", "side_Å": 12.98, "film's_density_g/cm³": 5.81}, "site": "cell 2, site 138, an O that was chosen beside its cell's widest void", "charges": [{"charge": "0", "start": {"it_is": "an N₂ molecule", "bonds": ["N–N at 1.094 Å"], "its_anions": [{"atom": "N", "its_metals_(and_how_many_O_each_has)": "In at 2.53 Å (5 O)", "Bader_charge_e": -0.08}, {"atom": "N", "its_metals_(and_how_many_O_each_has)": "none", "Bader_charge_e": -0.02}]}, "search": "12 relaxations at neighbouring places, 18 NEBs and 7 saddles, some of which may be the same", "hops": [{"hop": "N₂ moves to another place", "its_move_Å": 1.84, "saddles_on_the_way": 4, "film's_change": {"furthest_move": "N by 2.60 Å", "move_over_0.5_Å": "2 N, 4 O, 2 Ga, 1 Zn and 1 In", "bonds_broken": "1 In–O and 2 Ga–O", "bonds_made": "5 In–O, 1 Ga–O and 1 Zn–O"}, "saddle": {"its_unstable_mode_moves_most": "N", "bonds": ["N–N at 1.099 Å"], "its_anions": [{"atom": "N", "its_metals_(and_how_many_O_each_has)": "In at 2.43 Å (5 O)", "Bader_charge_e": -0.05}, {"atom": "N", "its_metals_(and_how_many_O_each_has)": "none", "Bader_charge_e": -0.08}], "atoms_within_3.5_Å_of_the_moving_N_xyz": "N 0.00 0.00 0.00; N 0.98 0.27 -0.41; O 0.04 0.36 2.36; In -0.32 -2.38 0.35; O -1.45 -1.88 -1.42; O -0.21 2.71 0.59; O -2.65 0.50 0.76; O 1.37 -2.53 -0.85; In -1.42 1.73 2.04; O 1.07 -0.65 -2.90; Ga 2.50 -1.11 -1.62; O 1.41 2.20 -2.19; Ga -0.54 -1.57 -3.03", "imaginary_wavenumber_cm⁻¹": 138}, "end": {"it_is": "an N₂ molecule", "bonds": ["N–N at 1.106 Å"], "its_anions": [{"atom": "N", "its_metals_(and_how_many_O_each_has)": "In at 2.27 Å (5 O)", "Bader_charge_e": -0.12}, {"atom": "N", "its_metals_(and_how_many_O_each_has)": "none", "Bader_charge_e": -0.04}]}, "end_over_the_start_eV": {"r²SCAN": 2.18, "HSE06": 2.45, "DD-PBE0": 2.5, "HISS": 2.74}, "barrier_eV": {"r²SCAN": 2.34, "HSE06": 2.61, "DD-PBE0": 2.66, "HISS": 2.87, "HSE06, relaxed": 2.59}, "barrier's_range_across_methods": {"eV": 0.54, "percent_of_their_mean": 21}, "zero-point_change_eV": -0.06, "rates": {"100 °C": {"prefactor_THz": 57.0, "log10_of_the_rate_per_second": {"r²SCAN": -17.8, "HSE06": -21.5, "DD-PBE0": -22.1, "HISS": -25.1, "HSE06, relaxed": -21.3}, "range_in_decades": 7.3}, "250 °C": {"prefactor_THz": 47.0, "log10_of_the_rate_per_second": {"r²SCAN": -8.8, "HSE06": -11.4, "DD-PBE0": -11.9, "HISS": -14.0, "HSE06, relaxed": -11.3}, "range_in_decades": 5.2}, "400 °C": {"prefactor_THz": 43.0, "log10_of_the_rate_per_second": {"r²SCAN": -3.9, "HSE06": -5.9, "DD-PBE0": -6.2, "HISS": -7.9, "HSE06, relaxed": -5.8}, "range_in_decades": 4.0}}, "notes": ["At the end, relaxing in HSE06 led to another structure, with a move of 1.2 Å, so that has no value."]}], "barriers_of_the_other_hops_that_were_found,_in_r²SCAN_at_the_lower_cutoff_eV": [3.05]}], "note_on_the_runs": "A run of rough relaxations has up to four, with the time of all and the steps of the longest.", "run_times": ["rough r²SCAN relaxations of a search, in our DFT code, 3 runs (176 atoms): 734 to 1,181 s each on 4 vCPUs (AMD EPYC, Intel Xeon).", "rough r²SCAN bands, with their saddles and descents, in our DFT code, 18 runs (176 atoms): 238 to 7,396 s each on 4 vCPUs (AMD EPYC, Intel Xeon).", "r²SCAN saddle search and single point, in our DFT code (176 atoms): 247 s on 8 vCPUs (AMD EPYC).", "single points in HSE06, DD-PBE0, HISS, with the search for lower states, in our DFT code, 2 runs (176 atoms): 47 to 56 s each on one H100.", "HSE06 saddle search and single point, in our DFT code (176 atoms): 53 s on one H100.", "r²SCAN relaxation and single point, in our DFT code (176 atoms): 235 s on 8 vCPUs (AMD EPYC).", "HSE06 relaxation and single point, in our DFT code (176 atoms): 56 s on one H100.", "the whole cell's rough r²SCAN force constants, by finite differences, in our DFT code, 2 runs (176 atoms): 219 to 230 s each on one H100."]}